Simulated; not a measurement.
{"formula": "La2Pd3AgSi4", "space_group": "P-4m2", "property": "orbital make-up of the electronic states", "method": {"name": "r²SCAN, with Löwdin's projections of the states", "program": "our DFT code", "known_error": "In our tests on 61 crystals, our DFT code and VASP agreed within 0.05 eV on a centre and 1 point on a share nine times in ten, but another choice of orbitals often changes a share by 10 to 60% of itself, and typically moves a centre by 0.1 eV, or by 0.3 for an early metal's d and 0.7 for a metal's p."}, "notes": ["Our DFT code projects the states on free atoms' orbitals, made orthogonal by Löwdin's method, and our own script averages over energy, so counts and shares are approximate.", "A shell's centre is the mean energy of the middle 80% of its filled states, over all its element's atoms, and its marks are the means around their 10% and 90% points. Its count includes its share of the bonds, so a formally empty shell has one too.", "Energies are from the Fermi level, and states are counted down to −12 eV, or −17 for La 5d and Si 3p. A shell may have gaps between its marks, so its centre is a mean and needn't be a level. Weight in a distant band can pull a mark far out, and the centre too.", "Densities of states are of both spins, and are converged to about 5%, except beside narrow peaks and in dips. Those at the Fermi level are averaged over about 0.1 eV, so beside a steep edge they take in its tail.", "The rest of the states lies in shells that aren't named, such as most elements' outer s, or in no orbital, as between the atoms. Most metals' empty p shells aren't projected on, so their neighbours' counts and shares take in part of that weight.", "The d shell of La is wide enough to take in part of the neighbours' states, so its weight in the filled states and at the Fermi level can be too high.", "The f shell of La is empty in the free atom, so its count is mixed in from other states, and its weight in the filled states and at the Fermi level depends much on the projection."], "structure": {"cell": {"a": 4.3, "c": 10.105}, "sites": [["La", "2g", 0, 0.5, 0.2552], ["Pd", "1a", 0, 0, 0], ["Pd", "2g", 0, 0.5, 0.6167], ["Ag", "1b", 0.5, 0.5, 0], ["Si", "1c", 0.5, 0.5, 0.5], ["Si", "1d", 0, 0, 0.5], ["Si", "2g", 0, 0.5, 0.8619]], "relaxed_in": "r²SCAN", "starting_structure": "a guess, made by putting other elements into a known structure and scaling its cell"}, "values": {"filled_shells": {"La 5d": {"electrons_per_atom": 2.3, "centre_eV": -2.55, "lower_mark_eV": -7.6, "upper_mark_eV": -0.3}, "La 4f": {"electrons_per_atom": 0.2, "centre_eV": -1.98, "lower_mark_eV": -5.8, "upper_mark_eV": -0.2}, "Pd 4d": {"electrons_per_atom": 9.2, "centre_eV": -3.96, "lower_mark_eV": -5.7, "upper_mark_eV": -2.1}, "Ag 4d": {"electrons_per_atom": 9.7, "centre_eV": -5.47, "lower_mark_eV": -6.3, "upper_mark_eV": -3.8}, "Si 3p": {"electrons_per_atom": 2.9, "centre_eV": -3.13, "lower_mark_eV": -6.5, "upper_mark_eV": -0.6}}, "states_at_the_fermi_level_per_eV_per_atom": 0.39, "mean_states_per_eV_per_atom_in_ranges_from_the_fermi_level": {"−1.5 to 0 eV": 0.57, "−0.3 to 0 eV": 0.45, "0 to 0.3 eV": 0.38, "0 to 1.5 eV": 0.32}, "shares_at_the_fermi_level_percent": {"Si 3p": 38, "La 5d": 30, "Pd 4d": 15, "La 4f": 4, "Ag 4d": 2, "the rest": 10}, "states_at_the_fermi_level_per_eV_per_atom_of_its_element": {"La 5d": 0.59, "La 4f": 0.083, "Pd 4d": 0.2, "Ag 4d": 0.09, "Si 3p": 0.37}}, "ground_state": {"method": "r²SCAN", "program": "our DFT code", "energy_above_hull_meV_per_atom": 34, "magnetic_order": "none"}, "notes_on_the_results": {"notes": ["Within 1.5 eV of the Fermi level the density of states, per eV and atom and averaged over about 0.1 eV, is highest (0.79) at −1.10 eV. It stays above half of that from −2.23 to −0.03 eV, which reaches beyond those 1.5 eV. Within 1.5 eV of the Fermi level it is lowest (0.23) at +1.40 eV."]}, "run_times": {"this_property": ["Our DFT code, r²SCAN single point with density of states (10 atoms, 256 k-points, 1,575-point k-mesh for the density of states): 29 s on 16 vCPUs (AMD EPYC)."]}}